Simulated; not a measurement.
{"film": "amorphous In–Ga–Zn oxide (In:Ga:Zn = 1:4:1)", "defect": "an added N₂ molecule", "series": "N₂ molecules in amorphous In–Ga–Zn oxide (In:Ga:Zn = 1:4:1), from site to site", "method": "Plane-wave PAW DFT in our DFT code, at the one k-point (¼, ¼, ¼) and at the film's own fixed lattice. r²SCAN found the structures, with the middle of a smooth cutoff at 330 eV in the searches and then at 540 eV. HSE06, DD-PBE0 and HISS are single points at those structures, at 510 eV. DD-PBE0 has 1/ε∞ = 0.294 of exact exchange, by the film's calculated ε∞, and HISS is a double range-separated hybrid. An even number of electrons was relaxed without spin, and then tested for a lower magnetic state in r²SCAN, but not in the hybrids. \"HSE06, relaxed\" is no single point, but has each structure converged again in HSE06. At each charge DFT relaxed starting structures about the site. Where a first round of those gave a form of the wanted sort, with an even number of electrons, a learned potential proposed more. The lowest form of that sort was taken, which needn't be the lowest in the cell. Where hops were searched, it then settled, step by step, into any lower minimum that it reaches with its charge kept, either over less than 0.2 eV or, if that minimum is no hop away, by a way no higher than its lowest hop. The film wasn't annealed about it. Only whole, neutral N₂ was searched. The first starts lay within about 3.5 Å of the chosen O, and were followed wherever they relaxed to. No dispersion correction was added, which would lower a molecule's energy in the film. Its turning and rattling are treated as harmonic vibrations, which is crude in a wide void. A hop moves the defect by over 1.5 Å, or changes which anions are bonded to each other. It keeps its charge all the way, and in r²SCAN has a barrier back of at least 0.15 eV. Ways on which the charge leaves for a band weren't aimed at, and don't count. A hop may only cross the void that it's in, and leaving that can take several times as much, so the lowest doesn't show how mobile it is. It starts beside its cell's widest void, so the barriers to leaving that are probably higher than those between narrower places. A hop's barrier is r²SCAN's highest saddle over the start, with no zero-point energy or correction for images. Where it has several, those within 0.1 eV of that one were tested too, and some lower ones, as where its prefactor is large. Its rate adds the waiting time over any of them that lengthens the wait by a quarter or more in some method. An untested one may still be the slowest. A rate is along that one way, and counts no time in any minimum but the start. A hop's end may fall further. A single hop may be undone, so these aren't the activation energies of diffusion. Climbing-image nudged elastic bands (NEBs) ran towards the likeliest neighbouring minima. A saddle was sought at each hump, and any that converged was relaxed down both sides, until saddles, or NEBs with no hump, joined the two ends, or a few rounds had run. The lowest hops found are given, with each sort of end in turn. Rates are from harmonic transition-state theory with quantum modes and no thermal expansion, times Skodje and Truhlar's tunnelling factor for a parabolic barrier. A prefactor is one saddle's rate divided by exp(−barrier/kT), so it includes the zero-point energy, which the barrier leaves out. Every method's rate has r²SCAN's prefactor, in which any other mode within 15 cm⁻¹ of zero counts as 15. The modes are the whole cell's, at the lower cutoff. Structures and charges are r²SCAN's. A way that was still unjoined after a few rounds of NEBs was dropped, unless those put it under every joined hop, in which case more were run. In, Ga and Zn count as bonded to O, F or N within 2.65, 2.35 and 2.5 Å, and to Cl within 0.35 more. Two anions are bonded within 2.1 Å, or 2.3 with Cl. A metal's count of O leaves out an added O₂. Its bond to O is broken or made if it passes that length by 0.15 Å on both sides.", "film's_making": "The film is modelled by 8 cubic, periodic and stoichiometric cells of 174 atoms, with no surface and no hydrogen of their own. A learned potential cooled each from a melt, at 10 K/ps from 1,900 to 700 K, at no pressure. r²SCAN relaxed the cells to zero pressure, though a cube keeps a shear stress of about 1 GPa, and aged them: it put a vacancy (neutral, and +2) or a proton at each O, or a hydride beside each metal atom, relaxed, undid that and relaxed again, and kept any form that was over 0.04 eV lower with no O–O or metal–metal bond. A wider search can still find lower ones. A sputtered or ALD film isn't made so, and its structure may differ.", "known_errors": "At 14 sites of seven such defects in two compositions, r²SCAN's search was repeated with about twice the starts and paths. Two, of F and Cl in an O's place, found lower starts and hadn't ended. Of the others' 14 lowest barriers, eight stayed within 0.05 eV, and six fell, by 3 to 23%, so a lower hop is often missed. Converged again in cells four times as large, in r²SCAN at the lower cutoff, 13 barriers moved by 0.06 eV (root mean square; 4% of their mean), and one of them by about 20%. Another, which moves 26 atoms, didn't converge there. At the same structures, 94 r²SCAN barriers, none of them O₂'s, differed in VASP by 0.05 eV (root mean square; 4% of their mean), and the oxide ion's by 9%. Against the RPA at the same structures, 131 barriers of F, Cl, N₂ and the oxide ion differed by 8% in r²SCAN, 4% in HSE06, 5% in DD-PBE0 and 14% in HISS (root mean squares, over their mean of 1.3 eV). These defects' prefactors weren't tested, and nor was the harmonic approximation.", "lab_check": "We know of no measured barrier or rate that is surely this defect's, so these values are unchecked.", "cell": {"atoms": "In12 Ga48 Zn12 O102", "side_Å": 12.82, "film's_density_g/cm³": 5.53}, "site": "cell 2, site 144, an O that was chosen beside its cell's widest void", "charges": [{"charge": "0", "start": {"it_is": "an N₂ molecule", "bonds": ["N–N at 1.092 Å"], "its_anions": [{"atom": "N", "its_metals_(and_how_many_O_each_has)": "none", "Bader_charge_e": -0.1}, {"atom": "N", "its_metals_(and_how_many_O_each_has)": "none", "Bader_charge_e": 0.01}]}, "search": "12 relaxations at neighbouring places, 8 NEBs and 7 saddles, some of which may be the same", "hops": [{"hop": "N₂ moves to another place", "its_move_Å": 3.78, "saddles_on_the_way": 1, "film's_change": {"furthest_move": "N by 3.98 Å", "move_over_0.5_Å": "2 N, 1 Zn, 1 O and 1 In", "bonds_broken": "1 Zn–O", "bonds_made": "1 In–O, 1 Ga–O and 1 Zn–O"}, "saddle": {"its_unstable_mode_moves_most": "N", "bonds": ["N–N at 1.099 Å"], "its_anions": [{"atom": "N", "its_metals_(and_how_many_O_each_has)": "none", "Bader_charge_e": 0.0}, {"atom": "N", "its_metals_(and_how_many_O_each_has)": "Zn at 2.24 Å (4 O)", "Bader_charge_e": -0.09}], "atoms_within_3.5_Å_of_the_moving_N_xyz": "N 0.00 0.00 0.00; N 0.79 0.68 0.35; O -1.09 2.19 -0.03; O 0.68 -1.14 -2.09; Ga 0.40 -1.37 2.03; O -1.31 -1.67 1.50; O 1.41 -2.13 0.68; Zn 0.56 2.54 -0.89; Ga 2.24 -1.52 -0.99; O 0.49 0.24 2.93; O 1.38 1.54 -2.27; O 3.15 -0.12 0.13; Ga 0.39 0.36 -3.31; O -1.31 1.15 -2.98", "imaginary_wavenumber_cm⁻¹": 95}, "end": {"it_is": "an N₂ molecule", "bonds": ["N–N at 1.096 Å"], "its_anions": [{"atom": "N", "its_metals_(and_how_many_O_each_has)": "Ga at 2.25 Å (4 O)", "Bader_charge_e": -0.07}, {"atom": "N", "its_metals_(and_how_many_O_each_has)": "Zn at 2.41 Å (4 O)", "Bader_charge_e": -0.04}]}, "end_over_the_start_eV": {"r²SCAN": 1.54, "HSE06": 1.61, "DD-PBE0": 1.61, "HISS": 1.69, "HSE06, relaxed": 1.61}, "barrier_eV": {"r²SCAN": 1.86, "HSE06": 1.87, "DD-PBE0": 1.84, "HISS": 1.86, "HSE06, relaxed": 1.87}, "barrier's_range_across_methods": {"eV": 0.02, "percent_of_their_mean": 1}, "zero-point_change_eV": 0.04, "rates": {"100 °C": {"prefactor_THz": 0.65, "log10_of_the_rate_per_second": {"r²SCAN": -13.3, "HSE06": -13.4, "DD-PBE0": -13.1, "HISS": -13.3, "HSE06, relaxed": -13.4}, "range_in_decades": 0.3}, "250 °C": {"prefactor_THz": 0.79, "log10_of_the_rate_per_second": {"r²SCAN": -6.0, "HSE06": -6.1, "DD-PBE0": -5.9, "HISS": -6.0, "HSE06, relaxed": -6.1}, "range_in_decades": 0.2}, "400 °C": {"prefactor_THz": 0.85, "log10_of_the_rate_per_second": {"r²SCAN": -2.0, "HSE06": -2.0, "DD-PBE0": -1.9, "HISS": -2.0, "HSE06, relaxed": -2.1}, "range_in_decades": 0.2}}}], "barriers_of_the_other_hops_that_were_found,_in_r²SCAN_at_the_lower_cutoff_eV": [2.21, 2.87]}], "note_on_the_runs": "A run of rough relaxations has up to four, with the time of all and the steps of the longest.", "run_times": ["rough r²SCAN relaxations of a search, in our DFT code, 3 runs (176 atoms): 723 to 1,016 s each on 4 vCPUs (AMD EPYC 9755).", "rough r²SCAN bands, with their saddles and descents, in our DFT code, 8 runs (176 atoms): 195 to 2,204 s each on 4 vCPUs (AMD EPYC, AMD EPYC 9755, Intel Xeon).", "r²SCAN saddle search and single point, in our DFT code (176 atoms): 295 s on 8 vCPUs (AMD EPYC).", "single points in HSE06, DD-PBE0, HISS, with the search for lower states, in our DFT code, 2 runs (176 atoms): 40 to 55 s each on one H100.", "HSE06 saddle search and single point, in our DFT code (176 atoms): 32 s on one H100.", "r²SCAN relaxation and single point, in our DFT code (176 atoms): 261 s on 8 vCPUs (AMD EPYC).", "HSE06 relaxation and single point, in our DFT code (176 atoms): 27 s on one H100.", "the whole cell's rough r²SCAN force constants, by finite differences, in our DFT code, 2 runs (176 atoms): 223 to 254 s each on one H100."]}